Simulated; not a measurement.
{"formula": "RaGdCuS3", "space_group": "Cmcm", "property": "effective masses", "method": {"name": "r²SCAN without spin–orbit coupling or phonons, as the bare bands' conductivity masses, averaged over each edge's carriers at 300 K", "program": "The DFT code and BoltzTraP2 26.3.1", "known_error": "We have no test on magnets, whose masses depend strongly on the functional."}, "notes": ["A carrier's mass is the harmonic mean over directions.", "The distance to the next band is the least at one k-point, among the states within 0.1 eV of the edge.", "The moments are held in their order, which a real crystal may have lost at 300 K. Another order, even of nearly the same energy, can halve or double a heavy mass.", "The remaining notes are on the crystal's structure and ground state.", "Rough estimates, from structures that learned potentials relaxed, put some other structures of this formula higher, and DFT didn't calculate them.", "Nearly all the compounds of Ra from which the hull is built are copies of like elements' compounds, so a missing competing phase is likelier than usual.", "The gap in r²SCAN is typically 20 to 30% too narrow, by our tests.", "r²SCAN can choose the wrong magnetic order, or give one to a crystal that really has none."], "structure": {"cell": {"a": 4.072, "b": 13.861, "c": 10.363}, "sites": [["Ra", "4c", 0, 0.2576, 0.25], ["Gd", "4a", 0, 0, 0], ["Cu", "4c", 0, 0.5339, 0.25], ["S", "4c", 0, 0.9389, 0.25], ["S", "8f", 0, 0.3709, 0.5643]], "relaxed_in": "r²SCAN", "starting_structure": "a guess, made by putting other elements into another crystal's structure, with its cell estimated from like compounds, by learned potentials and a fit to DFT's volumes"}, "values": {"electron_mass_mₑ": 0.6, "electron_masses_by_direction_mₑ": {"along a": 0.39, "along b": 0.76, "along c": 0.95}, "electron_density_of_states_mass_mₑ": 0.64, "effective_density_of_conduction_states_at_300_K_per_cm3": 1.3e+19, "distance_to_the_next_conduction_band_of_its_spin_eV": 0.5, "hole_mass_mₑ": 1.2, "hole_masses_by_direction_mₑ": {"along a": 0.62, "along c": 1.8, "along b": 2.8}, "hole_density_of_states_mass_mₑ": 1.3, "effective_density_of_valence_states_at_300_K_per_cm3": 3.7e+19, "distance_to_the_next_valence_band_of_its_spin_eV": 0.06}, "ground_state": {"method": "r²SCAN", "program": "dft", "energy_above_hull_meV_per_atom": 0, "magnetic_order": "antiferromagnetic"}, "notes_on_the_results": {"notes": ["The magnetic cell is twice as large as the crystal's primitive cell. That folds the bands, so the next band can be the same one, brought from another wavevector."]}, "run_times": {"this_property": ["r²SCAN single point with band energies, 8 runs (24 atoms, 72 k-points, spin-polarised): from 2.4 min (bands at 39 k-points) to 7.4 min (bands at 203 k-points) on 16 vCPUs, summing to 36 min.", "BoltzTraP2, band interpolation and Boltzmann transport (24 atoms, 18 bands, 496 irreducible k-points): 24 s on 4 vCPUs (AMD EPYC).", "Together these used 9.5 vCPU-hours."]}}